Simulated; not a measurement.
{"film": "amorphous In–Ga–Zn oxide (In:Ga:Zn = 1:2:1)", "defect": "a doubly ionised oxygen vacancy", "series": "Oxygen vacancies in whole cells of amorphous In–Ga–Zn oxides, from film to film", "method": "Plane-wave PAW DFT in our DFT code, at the one k-point (¼, ¼, ¼) and at the film's own fixed lattice. r²SCAN found the structures, with the middle of a smooth cutoff at 330 eV in the searches and then at 540 eV. HSE06, DD-PBE0 and HISS are single points at those structures, at 510 eV. DD-PBE0 has 1/ε∞ = 0.287 of exact exchange, by the film's calculated ε∞, and HISS is a double range-separated hybrid. An even number of electrons was relaxed without spin, and then tested for a lower magnetic state in r²SCAN, but not in the hybrids. \"HSE06, relaxed\" has each structure converged again in HSE06. The search alone was at the k-point (½, ½, ½). A site is named by the metals about its O in the perfect film. A vacancy's site is the O's place that is left over when all O are matched to those by the least movement. The vacancy was relaxed at every O, and again with each near O halfway into it. Further starts came from a learned potential, which relaxed nine hard shakes at every O, and annealed the 16 lowest sites for 16 ps at up to 900 K. The neutral vacancy was relaxed at every O and about the lowest ionised forms, with metals drawn together, but had no anneal of its own, which may raise the level. A neutral form counts only if it keeps its electrons, though one that gives them to the conduction band may lie lower. A minimum or a hop wasn't kept if its atoms that move over 0.5 Å (16 or more, for a neutral form) form a chain across the cell, and so join their own images. A glass can relax for good when it's disturbed. So at low or limiting minima the defect was undone and the film relaxed, and any gain of over 0.05 eV was added back there, and at each minimum that is nearer to that film than to the first. That test can miss a gain, so a low site may still owe some of its depth to one. It can also find a gain that a form hadn't taken, which puts that form too high. A vacancy's O was put back in its own place and in other holes, 24 of them for the lowest sites. Hops between those minima were then tried in rounds, the likeliest to carry the flow first, by nudged elastic bands, and each saddle was converged and relaxed down both sides. It gets the lesser of their gains, and lies no lower than either. A converged elastic band also joins its own ends, at its top, and a low one that failed to was run longer, with twice the images. A band can step over a narrow saddle or a gain, or pass through a minimum or a hop that spans the cell, and so may join its ends too low. A minimum's chain across the cell was counted from the first film. But once the search had ended, up to two refused minima of charge +2 were tested further, if they lay over 0.05 eV under the lowest and had no chain as counted from a film that had relaxed for good. Each was kept if it stayed that low after more tests for a gain, and also after allowing for its change against plain vacancies in a cell four times as large. A gain that those tests found was also added back at any kept minimum that is nearer to its film than to every earlier one. The long-range barrier is the top of the lowest way that was found from a site to its own periodic image, over the cell's lowest site, without the zero-point energy. The diffusivity D is that of one defect in equilibrium on the whole periodic network, as the mean of three axes. The search aims at the lowest way in any direction, so D is often that of one channel, which repeats from cell to cell. Rates are from harmonic transition-state theory with quantum modes and no thermal expansion, times Skodje and Truhlar's tunnelling factor for a parabolic barrier. A prefactor is one saddle's rate divided by exp(−barrier/kT), so it includes the zero-point energy, which the barrier leaves out. Every method's rate has r²SCAN's prefactor, in which any other mode within 15 cm⁻¹ of zero counts as 15. The modes are the whole cell's, at the search's settings. A site's share of the time includes its vibrations' free energy, and a rate from the lowest site counts only for that site's share. Only the sites and saddles that matter most were converged at 540 eV, and have their own hybrids and modes. The rest keep the search's energies, moved as those moved on average, though a hybrid can reorder them by a few tenths of an eV. A linear fit of ours, of the hybrids' energies to interatomic distances, then picked any further minima of charge +2 that a hybrid might put under the lowest, and up to three of those were converged too. One was passed over if it lay in another relaxed film, or if its own or a neighbour's undoing showed a gain in r²SCAN, or by that fit one of over half its depth in a hybrid. No value is the fit's. It also picked saddles to converge, where their assumed heights made a hybrid's way across seem too low or too high. A step's free energy is never taken as lower than that of either end. Where unconverged minima more than halved D in that way, the weightiest were converged too. A missed hop would make D too low, and a missed deeper site too high. A real film also has rarer and deeper sites than one cell, and other defects that trap, so fewer defects should move more slowly there. A formation energy has the Fermi level at the same method's conduction edge, with the atoms at rest, counts O from ½O₂ and H from ½H₂, and has Kumagai and Oba's correction for a charge's images, as the mean over the cell's converged structures at that charge. The level is the Fermi level at which the lowest forms that were found at the two charges tie, wherever they lie in the cell. It's counted from that edge, so one in the gap is negative. D is the vacancy's, as the net flow of O that it carries, and not a tracer's. D at the edge is for the Fermi level at the conduction edge, if the ionised vacancy freely becomes the cell's lowest neutral one, which is assumed not to move. That one's hops would raise it, and a lower neutral form would lower it. It leaves out the charge +1, and the change in vibrations between those two. In, Ga and Zn count as bonded to O within 2.65, 2.35 and 2.5 Å, and to H within 2.45, 2.2 and 2.25. A bond to O is broken or made if it passes that by 0.15 Å on both sides.", "film's_making": "The film is modelled by 8 cubic, periodic and stoichiometric cells of 171 atoms, with no surface and no hydrogen of their own. A learned potential cooled each from a melt, at 10 K/ps from 1,900 to 700 K, at no pressure. r²SCAN relaxed the cells to zero pressure, though a cube keeps a shear stress of about 1 GPa, and aged them: it put a vacancy (neutral, and +2) or a proton at each O, or a hydride beside each metal atom, relaxed, undid that and relaxed again, and kept any form that was over 0.04 eV lower with no O–O or metal–metal bond. A wider search can still find lower ones. A sputtered or ALD film isn't made so, and its structure may differ.", "known_errors": "An ionised vacancy's change fills much of so small a cell, so one cell's figures are rough. In six cells of different compositions, r²SCAN's search went on with more starts at every O, about 65% more hops and a longer anneal at 1,000 K. That found a lower way across in three, by 0.10 to 0.32 eV, and moved the barrier by 0.13 eV (root mean square; 9%) and D at 300 °C by 0.9 of a decade. In 12 cells the lowest site and the two weightiest saddles were converged again in a cell eight times as large, in r²SCAN at the lower cutoff and with no new search. The heights of 19 saddles moved by 0.27 eV (root mean square; 19% of the mean barrier), and by up to 0.8, while 5 didn't converge. None of those cells was of lowered density. A minimum that is nearer to several relaxed films than to the first takes the greatest of their gains, which may be too much. At the search's own sites every method takes r²SCAN's gain, which the lowest has in about a third of the cells. Some of a site's depth in a hybrid may be a gain of the film's that r²SCAN lacks. The remaining tests were of single hops in such films. At the full cutoff and with opposite finite differences, 12 hops' r²SCAN prefactors moved by 0.08 of a decade (root mean square; 20%), but the harmonic approximation itself wasn't tested. At the same structures, 31 r²SCAN barriers differed in VASP by 0.05 eV (root mean square; 6%). Against the RPA at the same structures, 36 barriers of defects with H were on average 12% lower in r²SCAN, and 7 to 8% in HSE06 and DD-PBE0, while HISS's scattered by 12%. For 24 of bare vacancies, the root mean square difference was 5% in HSE06 and DD-PBE0, 10% in r²SCAN and 14% in HISS.", "lab_check": "We found no measured barrier or rate that is known to be this defect's, so these values are unchecked. Models of films' anneals and transistors' drift that were built on like calculations have missed their tests against measurements.", "cell": {"name": "cell 2", "atoms": "In18 Ga36 Zn18 O99", "side_Å": 12.88, "film's_density_g/cm³": 5.66, "defects_per_cm³": "5e+20"}, "search": "732 relaxations and 630 tried hops gave 577 minima and 276 saddles that were kept. Of those, 7 sites and 4 tops were converged at 540 eV and kept, which in r²SCAN at 300 °C have 94% of the defect's time and 92% of the resistance. The main ones are given.", "lowest_sites": [{"site": "O 155 (In2Ga)", "film's_change": {"furthest_move": "Ga by 1.14 Å", "move_over_0.5_Å": "3 Ga, 4 In, 11 O and 1 Zn", "bonds_broken": "4 In–O, 4 Ga–O and 5 Zn–O", "bonds_made": "6 In–O, 3 Ga–O and 1 Zn–O"}, "over_the_lowest_eV": {"r²SCAN": 0.0, "HSE06": 0.0, "DD-PBE0": 0.0, "HISS": 0.16, "HSE06, relaxed": 0.0}, "share_of_the_defect's_time_in_r²SCAN": {"100 °C": "78%", "400 °C": "20%"}, "notes": ["Here or in a minimum beside it the film itself has relaxed for good, for which 0.25 eV, from the search, was added to every method's energy."]}, {"site": "O 81 (InGaZn2)", "film's_change": {"furthest_move": "Ga by 1.45 Å", "move_over_0.5_Å": "3 Ga, 14 O and 3 Zn", "bonds_broken": "2 In–O, 5 Ga–O and 2 Zn–O", "bonds_made": "5 In–O, 4 Ga–O and 3 Zn–O"}, "over_the_lowest_eV": {"r²SCAN": 0.18, "HSE06": 0.15, "DD-PBE0": 0.14, "HISS": 0.34, "HSE06, relaxed": 0.16}, "share_of_the_defect's_time_in_r²SCAN": {"100 °C": "12%", "400 °C": "33%"}, "notes": ["Here or in a minimum beside it the film itself has relaxed for good, for which 0.12 eV, from the search, was added to every method's energy."]}, {"site": "O 155 (In2Ga)", "film's_change": {"furthest_move": "O by 1.21 Å", "move_over_0.5_Å": "11 O, 3 Ga, 3 In and 1 Zn", "bonds_broken": "4 In–O, 3 Ga–O and 3 Zn–O", "bonds_made": "8 In–O and 2 Ga–O"}, "over_the_lowest_eV": {"r²SCAN": 0.21, "HSE06": 0.22, "DD-PBE0": 0.23, "HISS": 0.49, "HSE06, relaxed": 0.22}, "share_of_the_defect's_time_in_r²SCAN": {"100 °C": "7%", "400 °C": "27%"}, "notes": ["Here or in a minimum beside it the film itself has relaxed for good, for which 0.25 eV, from the search, was added to every method's energy."]}, {"site": "O 96 (In2Ga2)", "film's_change": {"furthest_move": "O by 1.06 Å", "move_over_0.5_Å": "3 O, 2 Ga and 2 In", "bonds_broken": "1 In–O, 2 Ga–O and 2 Zn–O", "bonds_made": "5 In–O and 1 Ga–O"}, "over_the_lowest_eV": {"r²SCAN": 0.21, "HSE06": 0.08, "DD-PBE0": 0.01, "HISS": 0.0, "HSE06, relaxed": 0.07}, "share_of_the_defect's_time_in_r²SCAN": {"100 °C": "0%", "400 °C": "0%"}}], "lowest_way_across_in_r²SCAN": {"steps": 12, "sites": "O 77 (In2GaZn), O 135 (InGaZn2), O 81 (InGaZn2), O 144 (InGaZn), O 155 (In2Ga), O 77 (In2GaZn)"}, "limiting_steps": [{"step": "O moves into the vacancy", "top": "a saddle", "sites": ["InGaZn2", "InZn3"], "O_moves_Å": 2.01, "film's_change": {"furthest_move": "O by 2.01 Å", "move_over_0.5_Å": "6 O, 2 Zn and 2 Ga", "bonds_broken": "1 In–O, 3 Ga–O and 2 Zn–O", "bonds_made": "1 In–O, 4 Ga–O and 2 Zn–O"}, "moving_O's_metals": "Zn at 1.83 Å (4 O), Zn at 1.92 Å (4 O), In at 2.30 Å (6 O), Zn at 2.39 Å (4 O)", "imaginary_wavenumber_cm⁻¹": 62, "over_the_lowest_site_eV": {"HISS": 1.6}, "prefactor_from_r²SCAN's_lowest_site_THz": {"100 °C": 27.0, "200 °C": 26.0, "300 °C": 26.0, "400 °C": 25.0}, "share_of_the_network's_resistance_in_r²SCAN": {"100 °C": "52%", "400 °C": "38%"}}, {"step": "O moves into the vacancy", "top": "a saddle", "sites": ["In2Ga", "In2GaZn"], "O_moves_Å": 2.11, "film's_change": {"furthest_move": "O by 2.11 Å", "move_over_0.5_Å": "6 O and 1 In", "bonds_broken": "2 In–O, 1 Ga–O and 2 Zn–O", "bonds_made": "1 In–O, 1 Ga–O and 2 Zn–O"}, "moving_O's_metals": "Ga at 1.78 Å (4 O), In at 2.14 Å (5 O), In at 2.25 Å (6 O), Zn at 2.37 Å (5 O)", "imaginary_wavenumber_cm⁻¹": 84, "over_the_lowest_site_eV": {"r²SCAN": 1.27, "HISS": 1.5}, "prefactor_from_r²SCAN's_lowest_site_THz": {"100 °C": 14.0, "300 °C": 16.0, "400 °C": 16.0}, "share_of_the_network's_resistance_in_r²SCAN": {"100 °C": "34%", "400 °C": "44%"}, "sets_the_barrier_in": ["r²SCAN", "HSE06", "DD-PBE0", "HISS", "HSE06, relaxed"]}, {"step": "the film rearranges about the defect", "top": "a saddle", "sites": ["InZn3", "InGaZn2"], "O_moves_Å": 1.3, "film's_change": {"furthest_move": "O by 1.30 Å", "move_over_0.5_Å": "2 O", "bonds_broken": "1 Ga–O and 1 Zn–O", "bonds_made": "1 Zn–O"}, "moving_O's_metals": "Zn at 1.90 Å (4 O), Zn at 1.93 Å (4 O), In at 2.22 Å (5 O)", "imaginary_wavenumber_cm⁻¹": 157, "over_the_lowest_site_eV": {"r²SCAN": 1.22, "HISS": 1.28}, "prefactor_from_r²SCAN's_lowest_site_THz": {"100 °C": 0.25, "200 °C": 0.28, "300 °C": 0.3, "400 °C": 0.31}, "share_of_the_network's_resistance_in_r²SCAN": {"100 °C": "9%", "400 °C": "3%"}}], "long-range_barrier_eV": {"r²SCAN": 1.27, "HSE06": 1.25, "DD-PBE0": 1.25, "HISS": 1.5, "HSE06, relaxed": 1.26}, "its_range_across_methods": {"eV": 0.25, "percent_of_their_mean": 19}, "that_barrier_plus_the_lowest_site's_formation_energy_eV": {"r²SCAN": 3.04, "HSE06": 3.33, "DD-PBE0": 4.29, "HISS": 4.45, "HSE06, relaxed": 3.43}, "plainly_relaxed_vacancies_over_the_lowest_site_in_r²SCAN_eV": {"least": 0.27, "median": 1.68}, "level_(+2/0)_between_the_lowest_forms,_from_the_conduction_edge_eV": {"r²SCAN": 0.45, "HSE06": 0.22, "DD-PBE0": -0.22, "HISS": -0.04, "HSE06, relaxed": 0.17}, "diffusivity": {"100 °C": {"log10_of_D_in_cm²/s": {"r²SCAN": -18.8, "HSE06": -18.8, "DD-PBE0": -18.7, "HISS": -21.0, "HSE06, relaxed": -18.7}, "range_in_decades": 2.3, "log10_of_D_at_the_edge": {"r²SCAN": -18.8, "HSE06": -18.8, "DD-PBE0": -24.3, "HISS": -22.1, "HSE06, relaxed": -18.7}}, "200 °C": {"log10_of_D_in_cm²/s": {"r²SCAN": -15.3, "HSE06": -15.3, "DD-PBE0": -15.4, "HISS": -16.9, "HSE06, relaxed": -15.3}, "range_in_decades": 1.7, "log10_of_D_at_the_edge": {"r²SCAN": -15.3, "HSE06": -15.3, "DD-PBE0": -19.5, "HISS": -17.8, "HSE06, relaxed": -15.3}}, "300 °C": {"log10_of_D_in_cm²/s": {"r²SCAN": -13.1, "HSE06": -13.2, "DD-PBE0": -13.2, "HISS": -14.4, "HSE06, relaxed": -13.1}, "range_in_decades": 1.3, "log10_of_D_at_the_edge": {"r²SCAN": -13.1, "HSE06": -13.2, "HSE06, relaxed": -13.1}}, "400 °C": {"log10_of_D_in_cm²/s": {"r²SCAN": -11.6, "HSE06": -11.7, "DD-PBE0": -11.8, "HISS": -12.6, "HSE06, relaxed": -11.6}, "range_in_decades": 1.0, "log10_of_D_at_the_edge": {"r²SCAN": -11.6, "HSE06": -11.7, "DD-PBE0": -14.1, "HISS": -13.1, "HSE06, relaxed": -11.6}}}, "Arrhenius_fit_of_D": {"activation_energy_eV": {"r²SCAN": 1.2, "HSE06": 1.18, "DD-PBE0": 1.16, "HISS": 1.4, "HSE06, relaxed": 1.18}, "log10_of_D0_in_cm²/s": {"r²SCAN": -2.5, "HSE06": -2.8, "DD-PBE0": -3.1, "HISS": -2.1, "HSE06, relaxed": -2.7}}, "notes": ["The defect was undone at 41 minima of charge +2, and gains of up to 0.25 eV were added back at 59 of all 577. Without that, r²SCAN's barrier in the search would be 1.52 eV and not 1.27."], "run_times": ["rough r²SCAN relaxations of a search, in our DFT code, 155 runs (171 atoms): 54 to 1,640 s each on 4 vCPUs (AMD EPYC, Intel Xeon).", "rough r²SCAN searches for saddles, from guesses or nudged elastic bands, with their descents, in our DFT code, 210 runs (170 atoms): 770 to 4,645 s each on 4 vCPUs (AMD EPYC, Intel Xeon).", "rough r²SCAN nudged elastic bands with twice the images, and their saddles and descents, in our DFT code, 2 runs (170 atoms): 901 to 1,041 s each on 8 vCPUs (AMD EPYC).", "r²SCAN relaxation and single point, in our DFT code, 7 runs (170 atoms): 11 to 14 s each on one H200.", "single points in HSE06, DD-PBE0, HISS, with the search for lower states, in our DFT code, 10 runs (170 atoms): 36 to 47 s each on one H200.", "HSE06 relaxation and single point, in our DFT code, 7 runs (170 atoms): 19 to 25 s each on one H200.", "the whole cell's rough r²SCAN force constants, by finite differences, in our DFT code, 11 runs (170 atoms): 113 to 131 s each on one H200.", "r²SCAN saddle search and single point, in our DFT code, 4 runs (170 atoms): 12 to 14 s each on one H200.", "HSE06 saddle search and single point, in our DFT code, 3 runs (170 atoms): 25 to 37 s each on one H200.", "single points in HSE06, DD-PBE0, HISS, with the search for lower states, in our DFT code (170 atoms): 674 s on 16 vCPUs (AMD EPYC).", "HSE06 saddle search and single point, in our DFT code (170 atoms): 650 s on 16 vCPUs (AMD EPYC).", "the molecule O₂ in each method, in our DFT code (2 atoms): 88 s on one H200."]}